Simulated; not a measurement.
{"material": "R-3m RbSmO₂(0001) on P-6m2 InSe(0001)", "family": "junctions of semiconductors and insulators", "design": {"substrate": "InSe P-6m2", "film": "RbSmO2", "fit": 1}, "method": "One abrupt interface between two stoichiometric slabs in vacuum, at 0 K, with the film strained to the substrate. Indices are on the axes of each space group's standard setting. Each crystal was relaxed beforehand in r²SCAN+rVV10 in VASP. The learned potential PET-MAD ranked its faces and endings, and with D3 chose the arrangement, and but for magnetic metals and some other magnets set the film's thinning and inner displacements and each slab's far face, which DFT holds as they are. r²SCAN+rVV10 in our DFT code (PAW, 480 eV, dipole correction) relaxed up to 6 Å on each side of the interface, and the same atoms of each slab alone, for up to three pairs of endings. The values are those of the pair with the highest work of separation less the cost of its two cuts, which is the potential's less what the bare slabs gain in DFT. Band edges are those of the unstrained bulk crystals in HSE06, plus any spin–orbit shift from r²SCAN in VASP, lined up by the atoms' potentials in each slab's middle, and followed to the interface along any field there.", "check_against_measurements": {"summary": "The valence offsets were compared with published measurements on 103 pairs, whatever face was measured, and the conduction offsets on 40, many of them derived from measured gaps. They were 0.91 and 0.93 eV off (root mean square). Half of the valence offsets were within 0.38 eV, but 19 missed by over 1 eV, and the worst by 3.9 eV. Sorted afterwards, those with a face that is said to be made neutral by a partly filled plane, or with a warning of a field, did no better than predicting no change, and those with a gap of over 6 eV were about 1.2 eV off. The work and the dipole are unchecked. About a fifth of the library was added after this comparison: most of its magnets, ordered alloys and semimetals, every crystal of over 24 atoms, and those with Pr, Nd or a noble gas.", "properties": {"valence offset": {"bar": "missed, with a mean error in a change of 0.92 eV, against a bar of 0.35 and 1.76 for predicting no change", "least_change_taken_as_resolved": "0.95 eV"}, "conduction offset": {"bar": "missed, with a mean error in a change of 0.70 eV, against a bar of 0.35 and 1.42 for predicting no change", "least_change_taken_as_resolved": "0.95 eV"}}}, "known_limit": "Where our DFT code holds a lanthanide's 4f shell in the core, it uses pslibrary's PAW files with an added f projector. That projector was set by agreement with VASP, so a repeat in VASP isn't wholly independent.", "warnings": ["The 4f electrons of Sm are held in the core, as for a trivalent atom, by pslibrary's PAW files with an added f projector that was set by agreement with VASP.", "Nothing tests how far the two crystals would react in time, or whether this interface could be grown. Other faces, endings or oxygen contents can give very different values."], "caution": "Some of these results are doubtful; see the notes after them.", "substrate": {"formula": "InSe", "space_group": "P-6m2", "lattice_lengths_A": [4.026, 4.026, 16.891], "face": "(0001)", "cells_in_the_ending": 1, "outer_planes_before_relaxing": "Se, In at 1.3 Å", "on_the_relaxed_bare_face": "each element's outermost atom lies at a depth of 0.0 Å for Se and 1.3 Å for In", "hse06_gap_eV": 1.1, "r2scan_rvv10_gap_without_spin_orbit_coupling_eV": 0.79, "spin_orbit_coupling_included": true, "bare_ionisation_energy_eV": 5.66, "bare_electron_affinity_eV": 4.56}, "film": {"formula": "RbSmO2", "space_group": "R-3m", "lattice_lengths_A": [3.572, 3.572, 19.51], "face": "(0001)", "cells_in_the_ending": 2, "outer_planes_before_relaxing": "Rb, O₂ at 2.1 Å", "on_the_relaxed_bare_face": "each element's outermost atom lies at a depth of 0.0 Å for Rb, 1.7 Å for O and 2.9 Å for Sm", "note": "The lattice lengths are the unstrained crystal's, and the bare levels the strained film's.", "hse06_gap_eV": 4.88, "r2scan_rvv10_gap_without_spin_orbit_coupling_eV": 3.89, "spin_orbit_coupling_included": true, "bare_ionisation_energy_eV": 2.19, "bare_electron_affinity_eV": -2.69}, "fit": "4 cells of RbSmO₂(0001) on 3 of InSe(0001), with [11-20] along [1-100], in 42.1 Å² and 96 atoms; the film is strained by −2.4% and −2.4% in the plane and +1.1% along its normal", "values": {"valence_offset_eV": 0.69, "conduction_offset_eV": 4.48, "work_of_separation_J_per_m2": 0.29, "shortest_distance_across_A": 3.61, "interface_dipole_eV": -2.78, "alignment": "staggered (type II), with the lower conduction edge in InSe and the higher valence edge in RbSmO₂"}, "standard_errors": {"valence_offset_eV": 0.2, "conduction_offset_eV": 0.2, "interface_dipole_eV": 0.2}, "definitions": {"valence_offset_eV": "The film's valence edge less the substrate's.", "conduction_offset_eV": "The film's conduction edge less the substrate's.", "work_of_separation_J_per_m2": "The energy to part the interface into two relaxed slabs, with the film still strained.", "shortest_distance_across_A": "The shortest distance between an atom of the substrate and one of the film.", "interface_dipole_eV": "How far joining raises the film's levels against the substrate's, from where a common vacuum level puts them.", "standard_errors": "Rough allowances for tied endings, a field in a slab, charge in r²SCAN's bands or a semimetal's gap on the k-mesh. They aren't statistical, and leave out the method's own error."}, "search": ["the learned potential PET-MAD, with D3's dispersion, relaxed 32 placings, and has a work of separation of 0.49 J/m² for this one", "InSe ends, before relaxing and in one cell of its face, in Se, In at 1.3 Å", "RbSmO₂(0001) is made neutral by a partly filled outer plane, and ends, before relaxing and in 2 cells of its face, in Rb, O₂ at 2.1 Å", "the potential has no spin, and was given Y in place of Sm"], "other_endings": [], "bonding": "shortest distance across 3.61 Å (Rb–Se, the film's atom first); contacts within 1.17 times their covalent radii and 0.7 Å of both atoms' shortest: Rb–Se 4.7 per nm² at 3.61–3.63 Å", "structure": {"cell_A": [[0.0, 6.973, 0.0], [-6.039, -3.487, 0.0], [0.0, 0.0, 67.2]], "symbols": "Se In In Se Se In In Se Se In In Se Se In In Se Se In In Se Se In In Se Se In In Se Se In In Se Se In In Se Se In In Se Se In In Se Se In In Se Rb O O Sm Sm O O Rb Rb O O Sm Sm O O Rb Rb O O Sm Sm O O Rb Rb O O Sm Sm O O Rb Rb O O Sm Sm O O Rb Rb O O Sm Sm O O Rb", "substrate_atoms": 48, "positions_from_the_learned_potential_A": [[-4.02, 0.01, 7.18], [-4.02, 2.33, 8.45], [-4.03, 2.32, 11.24], [-4.03, -0.0, 12.51], [-2.01, 1.16, 15.63], [-4.03, -0.0, 16.9], [-4.03, -0.0, 19.69], [-2.01, 1.16, 20.96], [-4.03, -0.0, 24.08], [-4.03, 2.32, 25.35], [-4.03, 2.32, 28.13], [-4.03, -0.0, 29.4], [-2.01, 1.16, 32.52], [-4.03, 0.0, 33.76], [-4.0, 0.04, 36.56], [-2.02, 1.16, 37.96], [-6.03, -3.48, 7.18], [-6.03, -1.16, 8.45], [0.0, 2.32, 11.24], [0.0, 0.0, 12.51], [-4.03, -2.32, 15.63], [0.0, 0.0, 16.9], [0.0, 0.0, 19.69], [-4.03, -2.32, 20.96], [0.0, 0.0, 24.08], [0.0, 2.32, 25.35], [0.0, 2.32, 28.13], [0.0, 0.0, 29.4], [-4.03, -2.32, 32.52], [-0.01, -0.0, 33.77], [-0.04, -0.01, 36.58], [-4.02, 4.65, 37.81], [-2.01, 3.49, 7.18], [-2.01, -1.16, 8.45], [-2.01, 5.81, 11.24], [-2.01, 3.49, 12.51], [0.0, 4.65, 15.63], [-2.01, 3.49, 16.9], [-2.01, 3.49, 19.69], [0.0, 4.65, 20.96], [-2.01, 3.49, 24.08], [-2.01, 5.81, 25.35], [-2.01, 5.81, 28.13], [-2.01, 3.49, 29.4], [0.0, 4.65, 32.52], [-2.01, 3.48, 33.77], [-1.97, 3.45, 36.58], [-6.01, 1.16, 37.91], [-3.69, -0.61, 60.02], [-1.86, -0.61, 58.08], [-4.76, 1.14, 58.19], [-5.85, -0.61, 57.09], [-2.8, 1.14, 56.96], [-3.85, -0.61, 55.84], [-0.76, 4.62, 55.89], [-4.83, 1.14, 53.79], [-1.81, -0.61, 53.79], [-2.81, 1.14, 51.71], [-5.83, -0.6, 51.71], [-0.8, 4.62, 50.5], [-3.82, -0.6, 50.5], [-4.83, 1.14, 49.3], [-1.81, -0.6, 49.3], [-5.83, -0.61, 47.22], [-2.81, 1.14, 47.22], [-3.79, -0.6, 45.24], [-0.84, 1.14, 45.19], [-1.79, -0.61, 43.93], [-4.83, 1.14, 44.08], [-5.78, -0.6, 42.99], [-2.88, 1.14, 42.88], [-3.99, -0.59, 40.97], [-3.69, 2.88, 60.02], [-1.86, 2.88, 58.08], [-4.76, -2.35, 58.19], [-5.85, 2.88, 57.09], [-2.8, 4.62, 56.96], [-3.85, 2.88, 55.84], [-0.76, 1.14, 55.89], [-4.83, -2.35, 53.79], [-1.81, 2.88, 53.79], [-2.81, 4.62, 51.71], [-5.83, 2.88, 51.71], [-0.8, 1.14, 50.5], [-3.82, 2.88, 50.5], [-4.83, -2.35, 49.3], [-1.81, 2.88, 49.3], [-5.83, 2.88, 47.22], [-2.81, 4.62, 47.22], [-3.79, 2.88, 45.24], [-0.84, 4.62, 45.19], [-1.79, 2.88, 43.93], [-4.83, -2.35, 44.08], [-5.78, 2.88, 42.99], [-2.89, 4.63, 42.89], [-3.99, 2.86, 40.96]], "relaxed_positions_A": [[-4.02, 0.01, 7.18], [-4.02, 2.33, 8.45], [-4.03, 2.32, 11.24], [-4.03, 0.0, 12.51], [-2.01, 1.16, 15.63], [-4.03, 0.0, 16.9], [-4.03, 0.0, 19.69], [-2.01, 1.16, 20.96], [-4.03, 0.0, 24.08], [-4.03, 2.32, 25.35], [-4.03, 2.32, 28.13], [-4.03, 0.0, 29.4], [-2.01, 1.16, 32.52], [-4.03, 0.0, 33.77], [-4.02, 0.03, 36.55], [-2.01, 1.16, 37.89], [-6.03, -3.48, 7.18], [-6.03, -1.16, 8.45], [0.0, 2.32, 11.24], [0.0, 0.0, 12.51], [-4.03, -2.32, 15.63], [0.0, 0.0, 16.9], [0.0, 0.0, 19.69], [-4.03, -2.32, 20.96], [0.0, 0.0, 24.08], [0.0, 2.32, 25.35], [0.0, 2.32, 28.13], [0.0, 0.0, 29.4], [-4.03, -2.32, 32.52], [-0.0, -0.0, 33.78], [-0.02, -0.02, 36.57], [-4.02, 4.65, 37.79], [-2.01, 3.49, 7.18], [-2.01, -1.16, 8.45], [-2.01, 5.81, 11.24], [-2.01, 3.49, 12.51], [0.0, 4.65, 15.63], [-2.01, 3.49, 16.9], [-2.01, 3.49, 19.69], [0.0, 4.65, 20.96], [-2.01, 3.49, 24.08], [-2.01, 5.81, 25.35], [-2.01, 5.81, 28.13], [-2.01, 3.49, 29.4], [0.0, 4.65, 32.52], [-2.01, 3.48, 33.78], [-1.98, 3.46, 36.57], [-6.02, 1.16, 37.89], [-3.69, -0.6, 60.11], [-1.86, -0.61, 58.17], [-4.76, 1.14, 58.28], [-5.85, -0.61, 57.18], [-2.8, 1.14, 57.04], [-3.86, -0.61, 55.93], [-0.77, 4.62, 55.98], [-4.83, 1.14, 53.88], [-1.81, -0.6, 53.88], [-2.82, 1.14, 51.8], [-5.84, -0.6, 51.8], [-0.8, 4.63, 50.59], [-3.82, -0.6, 50.59], [-4.83, 1.14, 49.39], [-1.81, -0.6, 49.39], [-5.84, -0.6, 47.31], [-2.82, 1.14, 47.31], [-3.78, -0.6, 45.27], [-0.86, 1.14, 45.19], [-1.8, -0.6, 43.91], [-4.84, 1.14, 44.11], [-5.77, -0.6, 42.91], [-2.91, 1.14, 42.78], [-3.98, -0.59, 40.95], [-3.69, 2.88, 60.11], [-1.86, 2.88, 58.17], [-4.76, -2.35, 58.28], [-5.85, 2.88, 57.18], [-2.8, 4.62, 57.04], [-3.86, 2.88, 55.93], [-0.77, 1.14, 55.98], [-4.83, -2.35, 53.88], [-1.81, 2.88, 53.88], [-2.82, 4.63, 51.8], [-5.84, 2.88, 51.8], [-0.8, 1.14, 50.59], [-3.82, 2.88, 50.59], [-4.83, -2.35, 49.39], [-1.81, 2.88, 49.39], [-5.84, 2.88, 47.31], [-2.82, 4.63, 47.31], [-3.78, 2.88, 45.27], [-0.86, 4.63, 45.2], [-1.8, 2.88, 43.91], [-4.84, -2.35, 44.1], [-5.77, 2.88, 42.91], [-2.91, 4.63, 42.78], [-3.98, 2.87, 40.95]], "largest_force_eV_per_A": 0.026}, "notes_on_the_results": {"warnings": ["In the slab of RbSmO₂, the elements' potentials have shifted from the bulk's by amounts that differ by 0.36 eV, and their mean places its edges.", "Alone, the slab of RbSmO₂ has states deep in its gap, as a face that isn't fully reconstructed does. Its bare levels, the dipole and the work may therefore be far from a real surface's, and so may the line-up where the crystals hardly bond.", "In r²SCAN's narrower gaps the two crystals' bands overlap, so charge that passes between them may make the offsets too small."]}, "run_times": ["structure search with the learned potential PET-MAD and D3 (96 atoms): 91 s on 16 vCPUs (Intel Xeon).", "r²SCAN+rVV10 potentials and edges of a bulk crystal in our DFT code, 2 runs (4 to 8 atoms): 6 to 7 s each on 16 vCPUs (AMD EPYC, Intel Xeon).", "HSE06 band edges of a bulk crystal in our DFT code (8 atoms): 10 s on 16 vCPUs (AMD EPYC).", "HSE06 band edges of a bulk crystal in our DFT code (4 atoms): 40 s on 16 vCPUs (AMD EPYC).", "r²SCAN+rVV10 relaxation of a slab in our DFT code, 3 runs (48 to 96 atoms): 94 to 1,058 s each on 16 vCPUs (AMD EPYC, Intel Xeon).", "r²SCAN+rVV10 single point of a slab in our DFT code, 3 runs (48 to 96 atoms): 37 to 721 s each on 16 vCPUs (Intel Xeon)."]}